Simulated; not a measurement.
{"series": "Thermal ALD from Rh(CH2CHCH2)(CO)2 and HCOOH", "what_changes": "the film or its face", "about": "These values are gathered from the members' own records, and the series may have further members that aren't given here. A pair of members is compared in the methods that have both. The methods disagree on it if two put it in opposite orders, each by more than any stated margin, and it's otherwise too close to tell if one is within that margin. Signs are counted likewise. A percentage is null where the mean size is within the margin. Agreement between methods doesn't show that they're right.", "quantities": [{"quantity": "the lowest temperature at which the film grows, limited or not, in K", "methods_and_checks": ["Our own mean-field simulations of thermal ALD on one face of the film, every 25 °C from 50 to 650 °C, with rate constants from plane-wave DFT: rev-vdW-DF2's structures and vibrations, and each functional's single points. Doses are 10 Pa of the precursor for 2 s and 100 Pa of each co-reactant for 10 s. optB88-vdW is close kin to rev-vdW-DF2, and RPBE has no dispersion, which can give a molecule a false barrier to landing. The model has only the film's own surface and buries free carbon only where a quantity says so, so it can miss the decomposition that ends a real window. It assumes that by-products never return, so that an uphill cycle can run, that a dose of Si or B limits itself, and that just one layer of a compound film can react in a cycle, and mixes freely. It also assumes that H and a co-reactant's own species don't crowd the precursor's, though in DFT's layers they do. Many windows rest on that, so a note gives rev-vdW-DF2's value with shared crowding where it differs. Each cycle has its own list of steps, whose choice can change a carbon-bearing precursor's growth hundreds of times, and decide whether there is any. A full layer can jam, since a step's products need their whole size in it, which can give a false lack of growth. Growth can be very sensitive to those sizes: making one residue 7% smaller cut one cycle's a hundredfold, and giving fragments that differ only in H their own sizes, in place of one, moved some onsets by over 200 K, in several functionals alike. Growth counts as the film's where it's near its composition, the precursor doesn't go on depositing with its residues, and no one foreign solid stays favoured, with over one atom a nm² of its foreign elements on the face, through all the doses (in unlimited growth, the precursor's) of the last cycle, or of most of the last ones where they swing. One usually is after some dose, so a real film may be impure. Growth doesn't count as self-limited where a longer dose of the precursor, or of a co-reactant with Al or Zn, was found to raise the deposit steeply, to several layers. All four functionals put every checked deposition from a halide, a carbonyl or RuO4 too far uphill, by about half of its enthalpy's mean size, so a lack of growth, or etching, may be false even where they agree. This model missed our pass mark against published processes (70% of each outcome right, and temperatures within 50 K, better than guessing their median and 75% in order). So did an earlier version, whose cases guided its changes. It ran at its own doses, on flat faces, and is fitted to no case, but wasn't built blind to any. Growth counted, self-limited or not, at any temperature that the paper tried, unless one foreign solid stayed favoured. The figures are rev-vdW-DF2's. Its new cases are too few for a pass. Of 6 processes that grew the metal, it grew it in 3, but all of those are just old cases with one more dose. In 6 that grew an oxide or a nitride, it grew no metal, but nothing else either. For 7 precursors, its temperatures of decomposition were a mean 219 K from the published ones (42% of the absolute temperature; +162 K with its sign), or 120 K (23%; +40 K) if their carbon can become graphite, against 85 K for guessing their median. Many of the published ones are only upper bounds, and one is disputed. On the old cases, which are no test of the changes, it grew the metal in 19 of the 24 that did (RPBE in 4, and rev-vdW-DF2 in 2 if every adsorbate crowds every other), and wrongly in 3 of the 11 that didn't. It was off by 78 K (16%; +58 K) in 18 lowest reported temperatures of growth, against 47 K for guessing, and by 267 K (50%; +255 K) in 8 of decomposition, or 126 K (24%; +37 K) with graphite, against 86 K. Temperatures outside 50 to 650 °C count as those ends, and without graphite 9 of the 15 precursors didn't decompose below 650 °C. Most of the processes that grew the metal burn the ligands of Ru, Rh or Ir, and none confirms the model's growth from a chloride, or of a silicide or an aluminide. The model also missed our pass mark on published processes for Co, Cu, Ni, Pt, W and four nitrides, with no silicide or aluminide among them. They were listed beforehand, but the model was then changed after runs on closely related cycles, and a few weren't calculated. In rev-vdW-DF2 it grew the metal in 13 of 15 that did (7 if every adsorbate crowds every other, and 4 in RPBE), though two of those were only a Cu precursor's own decomposition. The count stayed at 13 until more of nitrogen's steps were added, which made it 14, but that came after these results had been seen, so the gain is no test. It grew the metal in just 2 of 12 more that had been set aside as poorer tests. It grew a conducting nitride in 2 of 10 that did, and only from 450 °C. Of 28 that gave an oxide, another nitride or nothing, it wrongly grew the conductor in 11 (4 with that crowding), and nothing in 14. With O₂ or O₃ as the only co-reactant, all 12 processes of Co, Cu, Ni and W really gave oxides, but it gave the metal in 7. It was off by a mean 122 K (23% of the absolute temperature; +89 K with its sign) in 11 lowest reported temperatures of growth, most of all on the nitrides, against 79 K for guessing their median. In 11 temperatures of decomposition, many only bounds and none on Cu or Ni, it was off by 264 K (51%; +264 K), or 135 K (26%; +84 K) with graphite, against 66 K. Those figures count as 650 °C the 2 that didn't grow below that, and the 7 that didn't decompose (1 with graphite)."], "members": [{"member": "Rh(100)", "note": "None up to 923 K in RPBE. With shared crowding, none. The cycles already deposit from 573 K in rev-vdW-DF2 (solid C), 598 K in r²SCAN+rVV10 (solid C) and 648 K in optB88-vdW (solid C), and only the favouring of that solid keeps this from counting. How much of it would form wasn't calculated. The precursor's carbon has no sink in the model's main runs, so any that stays shuts the face, and limits the growth by assumption. A lack of deposition by the precursor alone, or a window's upper end, is therefore no sign that it's stable. In the other limit, if its carbon can also become graphite with no barrier, which may be too easy, the precursor alone first goes on depositing at 175 °C in rev-vdW-DF2. Only bare C atoms and chains become graphite, so any other fragments can jam the face, and delay that by over 100 K. At 325 to 400 °C in rev-vdW-DF2; 375 to 400 °C in optB88-vdW the cycles don't settle, but swing, and their mean is given. Such swings need the model's uniform layer, and may not be real. Near or below the simulated amounts of C*, DFT's layers rebuild the face or react, so their saturation is unsure, and a real face may go on reacting.", "rev-vdW-DF2": 698.0, "r²SCAN+rVV10": 723.0, "optB88-vdW": 698.0}, {"member": "Rh(111)", "note": "None up to 923 K in rev-vdW-DF2, r²SCAN+rVV10, optB88-vdW and RPBE. The cycles already deposit from 473 K in rev-vdW-DF2 (solid C), 498 K in r²SCAN+rVV10 (solid C), 448 K in optB88-vdW (solid C) and 473 K in RPBE (solid C), and only the favouring of that solid keeps this from counting. How much of it would form wasn't calculated. The precursor's carbon has no sink in the model's main runs, so any that stays shuts the face, and limits the growth by assumption. A lack of deposition by the precursor alone, or a window's upper end, is therefore no sign that it's stable. In the other limit, if its carbon can also become graphite with no barrier, which may be too easy, the precursor alone first goes on depositing at 200 °C in rev-vdW-DF2. Only bare C atoms and chains become graphite, so any other fragments can jam the face, and delay that by over 100 K."}, {"member": "Rh(211)", "note": "With shared crowding, none. The cycles already deposit from 473 K in rev-vdW-DF2 (solid C), 473 K in r²SCAN+rVV10 (solid C), 473 K in optB88-vdW (solid C) and 673 K in RPBE (solid C), and only the favouring of that solid keeps this from counting. How much of it would form wasn't calculated. At 375 °C rev-vdW-DF2 favours solid C after Rh(CH2CHCH2)(CO)2, by 1.14 eV an atom. The model keeps such atoms on top, for another dose to remove, so a real film may be less pure, or that solid. In the model all sites are alike, and each fragment and top has the best place that was found, so on this face every site can act as the step's edge, and the terraces have no paths of their own. As the precursor lands, a ligand already lets go of much of its hold on the metal, so its binding includes that, and its first barriers aren't those of the whole molecule. Whether a search finds such a form is partly chance, and can make similar precursors' binding differ by over 2 eV. The precursor's carbon has no sink in the model's main runs, so any that stays shuts the face, and limits the growth by assumption. A lack of deposition by the precursor alone, or a window's upper end, is therefore no sign that it's stable. In the other limit, if its carbon can also become graphite with no barrier, which may be too easy, the precursor alone first goes on depositing at 200 °C in rev-vdW-DF2. Only bare C atoms and chains become graphite, so any other fragments can jam the face, and delay that by over 100 K. Growth counts as self-limited at 600 to 650 °C in RPBE, though it's unlimited at a lower temperature. Only thresholds tell the two apart, so it may still rise in step with the dose.", "rev-vdW-DF2": 623.0, "r²SCAN+rVV10": 623.0, "optB88-vdW": 598.0, "RPBE": 898.0}], "agreement": {"all methods but RPBE": {"on_each_member's_sign": {"agree": 2, "disagree": 0}, "on_each_pair's_order": {"agree": 1, "disagree": 0}}, "all methods": {"on_each_member's_sign": {"agree": 2, "disagree": 0}, "on_each_pair's_order": {"agree": 1, "disagree": 0}}, "r²SCAN+rVV10 against rev-vdW-DF2": {"on_each_member's_sign": {"agree": 2, "disagree": 0}, "on_each_pair's_order": {"agree": 1, "disagree": 0}, "mean_difference": 12.5, "mean_absolute_difference_as_percent_of_the_mean_size": 1.9, "mean_absolute_difference_in_changes_between_members_as_percent_of_their_mean_size": 33.3}, "optB88-vdW against rev-vdW-DF2": {"on_each_member's_sign": {"agree": 2, "disagree": 0}, "on_each_pair's_order": {"agree": 1, "disagree": 0}, "mean_difference": -12.5, "mean_absolute_difference_as_percent_of_the_mean_size": 1.9, "mean_absolute_difference_in_changes_between_members_as_percent_of_their_mean_size": 33.3}}}, {"quantity": "the lowest temperature at which the precursor by itself goes on depositing its metal, or a carbide, nitride, oxide or phosphide of it, in K", "methods_and_checks": ["Our own mean-field simulations of thermal ALD on one face of the film, every 25 °C from 50 to 650 °C, with rate constants from plane-wave DFT: rev-vdW-DF2's structures and vibrations, and each functional's single points. Doses are 10 Pa of the precursor for 2 s and 100 Pa of each co-reactant for 10 s. optB88-vdW is close kin to rev-vdW-DF2, and RPBE has no dispersion, which can give a molecule a false barrier to landing. The model has only the film's own surface and buries free carbon only where a quantity says so, so it can miss the decomposition that ends a real window. It assumes that by-products never return, so that an uphill cycle can run, that a dose of Si or B limits itself, and that just one layer of a compound film can react in a cycle, and mixes freely. It also assumes that H and a co-reactant's own species don't crowd the precursor's, though in DFT's layers they do. Many windows rest on that, so a note gives rev-vdW-DF2's value with shared crowding where it differs. Each cycle has its own list of steps, whose choice can change a carbon-bearing precursor's growth hundreds of times, and decide whether there is any. A full layer can jam, since a step's products need their whole size in it, which can give a false lack of growth. Growth can be very sensitive to those sizes: making one residue 7% smaller cut one cycle's a hundredfold, and giving fragments that differ only in H their own sizes, in place of one, moved some onsets by over 200 K, in several functionals alike. Growth counts as the film's where it's near its composition, the precursor doesn't go on depositing with its residues, and no one foreign solid stays favoured, with over one atom a nm² of its foreign elements on the face, through all the doses (in unlimited growth, the precursor's) of the last cycle, or of most of the last ones where they swing. One usually is after some dose, so a real film may be impure. Growth doesn't count as self-limited where a longer dose of the precursor, or of a co-reactant with Al or Zn, was found to raise the deposit steeply, to several layers. All four functionals put every checked deposition from a halide, a carbonyl or RuO4 too far uphill, by about half of its enthalpy's mean size, so a lack of growth, or etching, may be false even where they agree. This model missed our pass mark against published processes (70% of each outcome right, and temperatures within 50 K, better than guessing their median and 75% in order). So did an earlier version, whose cases guided its changes. It ran at its own doses, on flat faces, and is fitted to no case, but wasn't built blind to any. Growth counted, self-limited or not, at any temperature that the paper tried, unless one foreign solid stayed favoured. The figures are rev-vdW-DF2's. Its new cases are too few for a pass. Of 6 processes that grew the metal, it grew it in 3, but all of those are just old cases with one more dose. In 6 that grew an oxide or a nitride, it grew no metal, but nothing else either. For 7 precursors, its temperatures of decomposition were a mean 219 K from the published ones (42% of the absolute temperature; +162 K with its sign), or 120 K (23%; +40 K) if their carbon can become graphite, against 85 K for guessing their median. Many of the published ones are only upper bounds, and one is disputed. On the old cases, which are no test of the changes, it grew the metal in 19 of the 24 that did (RPBE in 4, and rev-vdW-DF2 in 2 if every adsorbate crowds every other), and wrongly in 3 of the 11 that didn't. It was off by 78 K (16%; +58 K) in 18 lowest reported temperatures of growth, against 47 K for guessing, and by 267 K (50%; +255 K) in 8 of decomposition, or 126 K (24%; +37 K) with graphite, against 86 K. Temperatures outside 50 to 650 °C count as those ends, and without graphite 9 of the 15 precursors didn't decompose below 650 °C. Most of the processes that grew the metal burn the ligands of Ru, Rh or Ir, and none confirms the model's growth from a chloride, or of a silicide or an aluminide. The model also missed our pass mark on published processes for Co, Cu, Ni, Pt, W and four nitrides, with no silicide or aluminide among them. They were listed beforehand, but the model was then changed after runs on closely related cycles, and a few weren't calculated. In rev-vdW-DF2 it grew the metal in 13 of 15 that did (7 if every adsorbate crowds every other, and 4 in RPBE), though two of those were only a Cu precursor's own decomposition. The count stayed at 13 until more of nitrogen's steps were added, which made it 14, but that came after these results had been seen, so the gain is no test. It grew the metal in just 2 of 12 more that had been set aside as poorer tests. It grew a conducting nitride in 2 of 10 that did, and only from 450 °C. Of 28 that gave an oxide, another nitride or nothing, it wrongly grew the conductor in 11 (4 with that crowding), and nothing in 14. With O₂ or O₃ as the only co-reactant, all 12 processes of Co, Cu, Ni and W really gave oxides, but it gave the metal in 7. It was off by a mean 122 K (23% of the absolute temperature; +89 K with its sign) in 11 lowest reported temperatures of growth, most of all on the nitrides, against 79 K for guessing their median. In 11 temperatures of decomposition, many only bounds and none on Cu or Ni, it was off by 264 K (51%; +264 K), or 135 K (26%; +84 K) with graphite, against 66 K. Those figures count as 650 °C the 2 that didn't grow below that, and the 7 that didn't decompose (1 with graphite)."], "members": [{"member": "Rh(100)", "note": "No temperature can be given in rev-vdW-DF2, r²SCAN+rVV10, optB88-vdW and RPBE. The precursor's carbon has no sink in the model's main runs, so any that stays shuts the face, and limits the growth by assumption. A lack of deposition by the precursor alone, or a window's upper end, is therefore no sign that it's stable. In the other limit, if its carbon can also become graphite with no barrier, which may be too easy, the precursor alone first goes on depositing at 175 °C in rev-vdW-DF2. Only bare C atoms and chains become graphite, so any other fragments can jam the face, and delay that by over 100 K. Near or below the simulated amounts of C*, DFT's layers rebuild the face or react, so their saturation is unsure, and a real face may go on reacting."}, {"member": "Rh(111)", "note": "With shared crowding, 473 K. The precursor's carbon has no sink in the model's main runs, so any that stays shuts the face, and limits the growth by assumption. A lack of deposition by the precursor alone, or a window's upper end, is therefore no sign that it's stable. In the other limit, if its carbon can also become graphite with no barrier, which may be too easy, the precursor alone first goes on depositing at 200 °C in rev-vdW-DF2. Only bare C atoms and chains become graphite, so any other fragments can jam the face, and delay that by over 100 K.", "rev-vdW-DF2": 498.0, "r²SCAN+rVV10": 498.0, "optB88-vdW": 473.0, "RPBE": 473.0}, {"member": "Rh(211)", "note": "With shared crowding, 523 K. In the model all sites are alike, and each fragment and top has the best place that was found, so on this face every site can act as the step's edge, and the terraces have no paths of their own. As the precursor lands, a ligand already lets go of much of its hold on the metal, so its binding includes that, and its first barriers aren't those of the whole molecule. Whether a search finds such a form is partly chance, and can make similar precursors' binding differ by over 2 eV. The precursor's carbon has no sink in the model's main runs, so any that stays shuts the face, and limits the growth by assumption. A lack of deposition by the precursor alone, or a window's upper end, is therefore no sign that it's stable. In the other limit, if its carbon can also become graphite with no barrier, which may be too easy, the precursor alone first goes on depositing at 200 °C in rev-vdW-DF2. Only bare C atoms and chains become graphite, so any other fragments can jam the face, and delay that by over 100 K.", "rev-vdW-DF2": 723.0, "r²SCAN+rVV10": 748.0, "optB88-vdW": 548.0, "RPBE": 723.0}], "agreement": {"all methods but RPBE": {"on_each_member's_sign": {"agree": 2, "disagree": 0}, "on_each_pair's_order": {"agree": 1, "disagree": 0}}, "all methods": {"on_each_member's_sign": {"agree": 2, "disagree": 0}, "on_each_pair's_order": {"agree": 1, "disagree": 0}}, "r²SCAN+rVV10 against rev-vdW-DF2": {"on_each_member's_sign": {"agree": 2, "disagree": 0}, "on_each_pair's_order": {"agree": 1, "disagree": 0}, "mean_difference": 12.5, "mean_absolute_difference_as_percent_of_the_mean_size": 2.0, "mean_absolute_difference_in_changes_between_members_as_percent_of_their_mean_size": 11.1}, "optB88-vdW against rev-vdW-DF2": {"on_each_member's_sign": {"agree": 2, "disagree": 0}, "on_each_pair's_order": {"agree": 1, "disagree": 0}, "mean_difference": -100.0, "mean_absolute_difference_as_percent_of_the_mean_size": 16.4, "mean_absolute_difference_in_changes_between_members_as_percent_of_their_mean_size": 66.7}, "RPBE against rev-vdW-DF2": {"on_each_member's_sign": {"agree": 2, "disagree": 0}, "on_each_pair's_order": {"agree": 1, "disagree": 0}, "mean_difference": -12.5, "mean_absolute_difference_as_percent_of_the_mean_size": 2.0, "mean_absolute_difference_in_changes_between_members_as_percent_of_their_mean_size": 11.1}}}, {"quantity": "the lowest temperature at which one dose of the precursor by itself leaves a C atom a nm² in broken ligands, in K", "methods_and_checks": ["Our own mean-field simulations of thermal ALD on one face of the film, every 25 °C from 50 to 650 °C, with rate constants from plane-wave DFT: rev-vdW-DF2's structures and vibrations, and each functional's single points. Doses are 10 Pa of the precursor for 2 s and 100 Pa of each co-reactant for 10 s. optB88-vdW is close kin to rev-vdW-DF2, and RPBE has no dispersion, which can give a molecule a false barrier to landing. The model has only the film's own surface and buries free carbon only where a quantity says so, so it can miss the decomposition that ends a real window. It assumes that by-products never return, so that an uphill cycle can run, that a dose of Si or B limits itself, and that just one layer of a compound film can react in a cycle, and mixes freely. It also assumes that H and a co-reactant's own species don't crowd the precursor's, though in DFT's layers they do. Many windows rest on that, so a note gives rev-vdW-DF2's value with shared crowding where it differs. Each cycle has its own list of steps, whose choice can change a carbon-bearing precursor's growth hundreds of times, and decide whether there is any. A full layer can jam, since a step's products need their whole size in it, which can give a false lack of growth. Growth can be very sensitive to those sizes: making one residue 7% smaller cut one cycle's a hundredfold, and giving fragments that differ only in H their own sizes, in place of one, moved some onsets by over 200 K, in several functionals alike. Growth counts as the film's where it's near its composition, the precursor doesn't go on depositing with its residues, and no one foreign solid stays favoured, with over one atom a nm² of its foreign elements on the face, through all the doses (in unlimited growth, the precursor's) of the last cycle, or of most of the last ones where they swing. One usually is after some dose, so a real film may be impure. Growth doesn't count as self-limited where a longer dose of the precursor, or of a co-reactant with Al or Zn, was found to raise the deposit steeply, to several layers. All four functionals put every checked deposition from a halide, a carbonyl or RuO4 too far uphill, by about half of its enthalpy's mean size, so a lack of growth, or etching, may be false even where they agree. This model missed our pass mark against published processes (70% of each outcome right, and temperatures within 50 K, better than guessing their median and 75% in order). So did an earlier version, whose cases guided its changes. It ran at its own doses, on flat faces, and is fitted to no case, but wasn't built blind to any. Growth counted, self-limited or not, at any temperature that the paper tried, unless one foreign solid stayed favoured. The figures are rev-vdW-DF2's. Its new cases are too few for a pass. Of 6 processes that grew the metal, it grew it in 3, but all of those are just old cases with one more dose. In 6 that grew an oxide or a nitride, it grew no metal, but nothing else either. For 7 precursors, its temperatures of decomposition were a mean 219 K from the published ones (42% of the absolute temperature; +162 K with its sign), or 120 K (23%; +40 K) if their carbon can become graphite, against 85 K for guessing their median. Many of the published ones are only upper bounds, and one is disputed. On the old cases, which are no test of the changes, it grew the metal in 19 of the 24 that did (RPBE in 4, and rev-vdW-DF2 in 2 if every adsorbate crowds every other), and wrongly in 3 of the 11 that didn't. It was off by 78 K (16%; +58 K) in 18 lowest reported temperatures of growth, against 47 K for guessing, and by 267 K (50%; +255 K) in 8 of decomposition, or 126 K (24%; +37 K) with graphite, against 86 K. Temperatures outside 50 to 650 °C count as those ends, and without graphite 9 of the 15 precursors didn't decompose below 650 °C. Most of the processes that grew the metal burn the ligands of Ru, Rh or Ir, and none confirms the model's growth from a chloride, or of a silicide or an aluminide. The model also missed our pass mark on published processes for Co, Cu, Ni, Pt, W and four nitrides, with no silicide or aluminide among them. They were listed beforehand, but the model was then changed after runs on closely related cycles, and a few weren't calculated. In rev-vdW-DF2 it grew the metal in 13 of 15 that did (7 if every adsorbate crowds every other, and 4 in RPBE), though two of those were only a Cu precursor's own decomposition. The count stayed at 13 until more of nitrogen's steps were added, which made it 14, but that came after these results had been seen, so the gain is no test. It grew the metal in just 2 of 12 more that had been set aside as poorer tests. It grew a conducting nitride in 2 of 10 that did, and only from 450 °C. Of 28 that gave an oxide, another nitride or nothing, it wrongly grew the conductor in 11 (4 with that crowding), and nothing in 14. With O₂ or O₃ as the only co-reactant, all 12 processes of Co, Cu, Ni and W really gave oxides, but it gave the metal in 7. It was off by a mean 122 K (23% of the absolute temperature; +89 K with its sign) in 11 lowest reported temperatures of growth, most of all on the nitrides, against 79 K for guessing their median. In 11 temperatures of decomposition, many only bounds and none on Cu or Ni, it was off by 264 K (51%; +264 K), or 135 K (26%; +84 K) with graphite, against 66 K. Those figures count as 650 °C the 2 that didn't grow below that, and the 7 that didn't decompose (1 with graphite)."], "members": [{"member": "Rh(100)", "note": "Perhaps lower in rev-vdW-DF2, r²SCAN+rVV10, optB88-vdW and RPBE. The precursor's carbon has no sink in the model's main runs, so any that stays shuts the face, and limits the growth by assumption. A lack of deposition by the precursor alone, or a window's upper end, is therefore no sign that it's stable. In the other limit, if its carbon can also become graphite with no barrier, which may be too easy, the precursor alone first goes on depositing at 175 °C in rev-vdW-DF2. Only bare C atoms and chains become graphite, so any other fragments can jam the face, and delay that by over 100 K. Near or below the simulated amounts of C*, DFT's layers rebuild the face or react, so their saturation is unsure, and a real face may go on reacting.", "rev-vdW-DF2": 323.0, "r²SCAN+rVV10": 323.0, "optB88-vdW": 323.0, "RPBE": 323.0}, {"member": "Rh(111)", "note": "Perhaps lower in rev-vdW-DF2, r²SCAN+rVV10, optB88-vdW and RPBE. The precursor's carbon has no sink in the model's main runs, so any that stays shuts the face, and limits the growth by assumption. A lack of deposition by the precursor alone, or a window's upper end, is therefore no sign that it's stable. In the other limit, if its carbon can also become graphite with no barrier, which may be too easy, the precursor alone first goes on depositing at 200 °C in rev-vdW-DF2. Only bare C atoms and chains become graphite, so any other fragments can jam the face, and delay that by over 100 K.", "rev-vdW-DF2": 323.0, "r²SCAN+rVV10": 323.0, "optB88-vdW": 323.0, "RPBE": 323.0}, {"member": "Rh(211)", "note": "Perhaps lower in rev-vdW-DF2, r²SCAN+rVV10, optB88-vdW and RPBE. In the model all sites are alike, and each fragment and top has the best place that was found, so on this face every site can act as the step's edge, and the terraces have no paths of their own. As the precursor lands, a ligand already lets go of much of its hold on the metal, so its binding includes that, and its first barriers aren't those of the whole molecule. Whether a search finds such a form is partly chance, and can make similar precursors' binding differ by over 2 eV. The precursor's carbon has no sink in the model's main runs, so any that stays shuts the face, and limits the growth by assumption. A lack of deposition by the precursor alone, or a window's upper end, is therefore no sign that it's stable. In the other limit, if its carbon can also become graphite with no barrier, which may be too easy, the precursor alone first goes on depositing at 200 °C in rev-vdW-DF2. Only bare C atoms and chains become graphite, so any other fragments can jam the face, and delay that by over 100 K.", "rev-vdW-DF2": 323.0, "r²SCAN+rVV10": 323.0, "optB88-vdW": 323.0, "RPBE": 323.0}], "agreement": {"all methods but RPBE": {"on_each_member's_sign": {"agree": 3, "disagree": 0}, "on_each_pair's_order": {"agree": 0, "disagree": 0, "too_close_to_tell": 3}}, "all methods": {"on_each_member's_sign": {"agree": 3, "disagree": 0}, "on_each_pair's_order": {"agree": 0, "disagree": 0, "too_close_to_tell": 3}}, "r²SCAN+rVV10 against rev-vdW-DF2": {"on_each_member's_sign": {"agree": 3, "disagree": 0}, "on_each_pair's_order": {"agree": 0, "disagree": 0, "too_close_to_tell": 3}, "mean_difference": 0.0, "mean_absolute_difference_as_percent_of_the_mean_size": 0.0, "mean_absolute_difference_in_changes_between_members_as_percent_of_their_mean_size": null}, "optB88-vdW against rev-vdW-DF2": {"on_each_member's_sign": {"agree": 3, "disagree": 0}, "on_each_pair's_order": {"agree": 0, "disagree": 0, "too_close_to_tell": 3}, "mean_difference": 0.0, "mean_absolute_difference_as_percent_of_the_mean_size": 0.0, "mean_absolute_difference_in_changes_between_members_as_percent_of_their_mean_size": null}, "RPBE against rev-vdW-DF2": {"on_each_member's_sign": {"agree": 3, "disagree": 0}, "on_each_pair's_order": {"agree": 0, "disagree": 0, "too_close_to_tell": 3}, "mean_difference": 0.0, "mean_absolute_difference_as_percent_of_the_mean_size": 0.0, "mean_absolute_difference_in_changes_between_members_as_percent_of_their_mean_size": null}}}, {"quantity": "the lowest temperature at which the precursor by itself goes on depositing if its carbon can also become graphite with no barrier, in K", "methods_and_checks": ["Our own mean-field simulations of thermal ALD on one face of the film, every 25 °C from 50 to 650 °C, with rate constants from plane-wave DFT: rev-vdW-DF2's structures and vibrations, and each functional's single points. Doses are 10 Pa of the precursor for 2 s and 100 Pa of each co-reactant for 10 s. optB88-vdW is close kin to rev-vdW-DF2, and RPBE has no dispersion, which can give a molecule a false barrier to landing. The model has only the film's own surface and buries free carbon only where a quantity says so, so it can miss the decomposition that ends a real window. It assumes that by-products never return, so that an uphill cycle can run, that a dose of Si or B limits itself, and that just one layer of a compound film can react in a cycle, and mixes freely. It also assumes that H and a co-reactant's own species don't crowd the precursor's, though in DFT's layers they do. Many windows rest on that, so a note gives rev-vdW-DF2's value with shared crowding where it differs. Each cycle has its own list of steps, whose choice can change a carbon-bearing precursor's growth hundreds of times, and decide whether there is any. A full layer can jam, since a step's products need their whole size in it, which can give a false lack of growth. Growth can be very sensitive to those sizes: making one residue 7% smaller cut one cycle's a hundredfold, and giving fragments that differ only in H their own sizes, in place of one, moved some onsets by over 200 K, in several functionals alike. Growth counts as the film's where it's near its composition, the precursor doesn't go on depositing with its residues, and no one foreign solid stays favoured, with over one atom a nm² of its foreign elements on the face, through all the doses (in unlimited growth, the precursor's) of the last cycle, or of most of the last ones where they swing. One usually is after some dose, so a real film may be impure. Growth doesn't count as self-limited where a longer dose of the precursor, or of a co-reactant with Al or Zn, was found to raise the deposit steeply, to several layers. All four functionals put every checked deposition from a halide, a carbonyl or RuO4 too far uphill, by about half of its enthalpy's mean size, so a lack of growth, or etching, may be false even where they agree. This model missed our pass mark against published processes (70% of each outcome right, and temperatures within 50 K, better than guessing their median and 75% in order). So did an earlier version, whose cases guided its changes. It ran at its own doses, on flat faces, and is fitted to no case, but wasn't built blind to any. Growth counted, self-limited or not, at any temperature that the paper tried, unless one foreign solid stayed favoured. The figures are rev-vdW-DF2's. Its new cases are too few for a pass. Of 6 processes that grew the metal, it grew it in 3, but all of those are just old cases with one more dose. In 6 that grew an oxide or a nitride, it grew no metal, but nothing else either. For 7 precursors, its temperatures of decomposition were a mean 219 K from the published ones (42% of the absolute temperature; +162 K with its sign), or 120 K (23%; +40 K) if their carbon can become graphite, against 85 K for guessing their median. Many of the published ones are only upper bounds, and one is disputed. On the old cases, which are no test of the changes, it grew the metal in 19 of the 24 that did (RPBE in 4, and rev-vdW-DF2 in 2 if every adsorbate crowds every other), and wrongly in 3 of the 11 that didn't. It was off by 78 K (16%; +58 K) in 18 lowest reported temperatures of growth, against 47 K for guessing, and by 267 K (50%; +255 K) in 8 of decomposition, or 126 K (24%; +37 K) with graphite, against 86 K. Temperatures outside 50 to 650 °C count as those ends, and without graphite 9 of the 15 precursors didn't decompose below 650 °C. Most of the processes that grew the metal burn the ligands of Ru, Rh or Ir, and none confirms the model's growth from a chloride, or of a silicide or an aluminide. The model also missed our pass mark on published processes for Co, Cu, Ni, Pt, W and four nitrides, with no silicide or aluminide among them. They were listed beforehand, but the model was then changed after runs on closely related cycles, and a few weren't calculated. In rev-vdW-DF2 it grew the metal in 13 of 15 that did (7 if every adsorbate crowds every other, and 4 in RPBE), though two of those were only a Cu precursor's own decomposition. The count stayed at 13 until more of nitrogen's steps were added, which made it 14, but that came after these results had been seen, so the gain is no test. It grew the metal in just 2 of 12 more that had been set aside as poorer tests. It grew a conducting nitride in 2 of 10 that did, and only from 450 °C. Of 28 that gave an oxide, another nitride or nothing, it wrongly grew the conductor in 11 (4 with that crowding), and nothing in 14. With O₂ or O₃ as the only co-reactant, all 12 processes of Co, Cu, Ni and W really gave oxides, but it gave the metal in 7. It was off by a mean 122 K (23% of the absolute temperature; +89 K with its sign) in 11 lowest reported temperatures of growth, most of all on the nitrides, against 79 K for guessing their median. In 11 temperatures of decomposition, many only bounds and none on Cu or Ni, it was off by 264 K (51%; +264 K), or 135 K (26%; +84 K) with graphite, against 66 K. Those figures count as 650 °C the 2 that didn't grow below that, and the 7 that didn't decompose (1 with graphite)."], "members": [{"member": "Rh(100)", "note": "With shared crowding, 498 K. The precursor's carbon has no sink in the model's main runs, so any that stays shuts the face, and limits the growth by assumption. A lack of deposition by the precursor alone, or a window's upper end, is therefore no sign that it's stable. In the other limit, if its carbon can also become graphite with no barrier, which may be too easy, the precursor alone first goes on depositing at 175 °C in rev-vdW-DF2. Only bare C atoms and chains become graphite, so any other fragments can jam the face, and delay that by over 100 K. Near or below the simulated amounts of C*, DFT's layers rebuild the face or react, so their saturation is unsure, and a real face may go on reacting.", "rev-vdW-DF2": 448.0, "r²SCAN+rVV10": 448.0, "optB88-vdW": 448.0, "RPBE": 473.0}, {"member": "Rh(111)", "note": "The precursor's carbon has no sink in the model's main runs, so any that stays shuts the face, and limits the growth by assumption. A lack of deposition by the precursor alone, or a window's upper end, is therefore no sign that it's stable. In the other limit, if its carbon can also become graphite with no barrier, which may be too easy, the precursor alone first goes on depositing at 200 °C in rev-vdW-DF2. Only bare C atoms and chains become graphite, so any other fragments can jam the face, and delay that by over 100 K.", "rev-vdW-DF2": 473.0, "r²SCAN+rVV10": 498.0, "optB88-vdW": 448.0, "RPBE": 448.0}, {"member": "Rh(211)", "note": "In the model all sites are alike, and each fragment and top has the best place that was found, so on this face every site can act as the step's edge, and the terraces have no paths of their own. As the precursor lands, a ligand already lets go of much of its hold on the metal, so its binding includes that, and its first barriers aren't those of the whole molecule. Whether a search finds such a form is partly chance, and can make similar precursors' binding differ by over 2 eV. The precursor's carbon has no sink in the model's main runs, so any that stays shuts the face, and limits the growth by assumption. A lack of deposition by the precursor alone, or a window's upper end, is therefore no sign that it's stable. In the other limit, if its carbon can also become graphite with no barrier, which may be too easy, the precursor alone first goes on depositing at 200 °C in rev-vdW-DF2. Only bare C atoms and chains become graphite, so any other fragments can jam the face, and delay that by over 100 K.", "rev-vdW-DF2": 473.0, "r²SCAN+rVV10": 473.0, "optB88-vdW": 498.0, "RPBE": 448.0}], "agreement": {"all methods but RPBE": {"on_each_member's_sign": {"agree": 3, "disagree": 0}, "on_each_pair's_order": {"agree": 0, "disagree": 0, "too_close_to_tell": 3}}, "all methods": {"on_each_member's_sign": {"agree": 3, "disagree": 0}, "on_each_pair's_order": {"agree": 0, "disagree": 0, "too_close_to_tell": 3}}, "r²SCAN+rVV10 against rev-vdW-DF2": {"on_each_member's_sign": {"agree": 3, "disagree": 0}, "on_each_pair's_order": {"agree": 0, "disagree": 0, "too_close_to_tell": 3}, "mean_difference": 8.33, "mean_absolute_difference_as_percent_of_the_mean_size": 1.8, "mean_absolute_difference_in_changes_between_members_as_percent_of_their_mean_size": null}, "optB88-vdW against rev-vdW-DF2": {"on_each_member's_sign": {"agree": 3, "disagree": 0}, "on_each_pair's_order": {"agree": 0, "disagree": 0, "too_close_to_tell": 3}, "mean_difference": 0.0, "mean_absolute_difference_as_percent_of_the_mean_size": 3.6, "mean_absolute_difference_in_changes_between_members_as_percent_of_their_mean_size": null}, "RPBE against rev-vdW-DF2": {"on_each_member's_sign": {"agree": 3, "disagree": 0}, "on_each_pair's_order": {"agree": 0, "disagree": 0, "too_close_to_tell": 3}, "mean_difference": -8.33, "mean_absolute_difference_as_percent_of_the_mean_size": 5.4, "mean_absolute_difference_in_changes_between_members_as_percent_of_their_mean_size": null}}}, {"quantity": "the width of the film's window of self-limited growth up to 400 °C, in K (25 for each temperature in it)", "methods_and_checks": ["Our own mean-field simulations of thermal ALD on one face of the film, every 25 °C from 50 to 650 °C, with rate constants from plane-wave DFT: rev-vdW-DF2's structures and vibrations, and each functional's single points. Doses are 10 Pa of the precursor for 2 s and 100 Pa of each co-reactant for 10 s. optB88-vdW is close kin to rev-vdW-DF2, and RPBE has no dispersion, which can give a molecule a false barrier to landing. The model has only the film's own surface and buries free carbon only where a quantity says so, so it can miss the decomposition that ends a real window. It assumes that by-products never return, so that an uphill cycle can run, that a dose of Si or B limits itself, and that just one layer of a compound film can react in a cycle, and mixes freely. It also assumes that H and a co-reactant's own species don't crowd the precursor's, though in DFT's layers they do. Many windows rest on that, so a note gives rev-vdW-DF2's value with shared crowding where it differs. Each cycle has its own list of steps, whose choice can change a carbon-bearing precursor's growth hundreds of times, and decide whether there is any. A full layer can jam, since a step's products need their whole size in it, which can give a false lack of growth. Growth can be very sensitive to those sizes: making one residue 7% smaller cut one cycle's a hundredfold, and giving fragments that differ only in H their own sizes, in place of one, moved some onsets by over 200 K, in several functionals alike. Growth counts as the film's where it's near its composition, the precursor doesn't go on depositing with its residues, and no one foreign solid stays favoured, with over one atom a nm² of its foreign elements on the face, through all the doses (in unlimited growth, the precursor's) of the last cycle, or of most of the last ones where they swing. One usually is after some dose, so a real film may be impure. Growth doesn't count as self-limited where a longer dose of the precursor, or of a co-reactant with Al or Zn, was found to raise the deposit steeply, to several layers. All four functionals put every checked deposition from a halide, a carbonyl or RuO4 too far uphill, by about half of its enthalpy's mean size, so a lack of growth, or etching, may be false even where they agree. This model missed our pass mark against published processes (70% of each outcome right, and temperatures within 50 K, better than guessing their median and 75% in order). So did an earlier version, whose cases guided its changes. It ran at its own doses, on flat faces, and is fitted to no case, but wasn't built blind to any. Growth counted, self-limited or not, at any temperature that the paper tried, unless one foreign solid stayed favoured. The figures are rev-vdW-DF2's. Its new cases are too few for a pass. Of 6 processes that grew the metal, it grew it in 3, but all of those are just old cases with one more dose. In 6 that grew an oxide or a nitride, it grew no metal, but nothing else either. For 7 precursors, its temperatures of decomposition were a mean 219 K from the published ones (42% of the absolute temperature; +162 K with its sign), or 120 K (23%; +40 K) if their carbon can become graphite, against 85 K for guessing their median. Many of the published ones are only upper bounds, and one is disputed. On the old cases, which are no test of the changes, it grew the metal in 19 of the 24 that did (RPBE in 4, and rev-vdW-DF2 in 2 if every adsorbate crowds every other), and wrongly in 3 of the 11 that didn't. It was off by 78 K (16%; +58 K) in 18 lowest reported temperatures of growth, against 47 K for guessing, and by 267 K (50%; +255 K) in 8 of decomposition, or 126 K (24%; +37 K) with graphite, against 86 K. Temperatures outside 50 to 650 °C count as those ends, and without graphite 9 of the 15 precursors didn't decompose below 650 °C. Most of the processes that grew the metal burn the ligands of Ru, Rh or Ir, and none confirms the model's growth from a chloride, or of a silicide or an aluminide. The model also missed our pass mark on published processes for Co, Cu, Ni, Pt, W and four nitrides, with no silicide or aluminide among them. They were listed beforehand, but the model was then changed after runs on closely related cycles, and a few weren't calculated. In rev-vdW-DF2 it grew the metal in 13 of 15 that did (7 if every adsorbate crowds every other, and 4 in RPBE), though two of those were only a Cu precursor's own decomposition. The count stayed at 13 until more of nitrogen's steps were added, which made it 14, but that came after these results had been seen, so the gain is no test. It grew the metal in just 2 of 12 more that had been set aside as poorer tests. It grew a conducting nitride in 2 of 10 that did, and only from 450 °C. Of 28 that gave an oxide, another nitride or nothing, it wrongly grew the conductor in 11 (4 with that crowding), and nothing in 14. With O₂ or O₃ as the only co-reactant, all 12 processes of Co, Cu, Ni and W really gave oxides, but it gave the metal in 7. It was off by a mean 122 K (23% of the absolute temperature; +89 K with its sign) in 11 lowest reported temperatures of growth, most of all on the nitrides, against 79 K for guessing their median. In 11 temperatures of decomposition, many only bounds and none on Cu or Ni, it was off by 264 K (51%; +264 K), or 135 K (26%; +84 K) with graphite, against 66 K. Those figures count as 650 °C the 2 that didn't grow below that, and the 7 that didn't decompose (1 with graphite)."], "members": [{"member": "Rh(100)", "note": "The precursor's carbon has no sink in the model's main runs, so any that stays shuts the face, and limits the growth by assumption. A lack of deposition by the precursor alone, or a window's upper end, is therefore no sign that it's stable. In the other limit, if its carbon can also become graphite with no barrier, which may be too easy, the precursor alone first goes on depositing at 175 °C in rev-vdW-DF2. Only bare C atoms and chains become graphite, so any other fragments can jam the face, and delay that by over 100 K. At 325 to 400 °C in rev-vdW-DF2; 375 to 400 °C in optB88-vdW the cycles don't settle, but swing, and their mean is given. Such swings need the model's uniform layer, and may not be real. Near or below the simulated amounts of C*, DFT's layers rebuild the face or react, so their saturation is unsure, and a real face may go on reacting.", "rev-vdW-DF2": 0.0, "r²SCAN+rVV10": 0.0, "optB88-vdW": 0.0, "RPBE": 0.0}, {"member": "Rh(111)", "note": "The precursor's carbon has no sink in the model's main runs, so any that stays shuts the face, and limits the growth by assumption. A lack of deposition by the precursor alone, or a window's upper end, is therefore no sign that it's stable. In the other limit, if its carbon can also become graphite with no barrier, which may be too easy, the precursor alone first goes on depositing at 200 °C in rev-vdW-DF2. Only bare C atoms and chains become graphite, so any other fragments can jam the face, and delay that by over 100 K.", "rev-vdW-DF2": 0.0, "r²SCAN+rVV10": 0.0, "optB88-vdW": 0.0, "RPBE": 0.0}, {"member": "Rh(211)", "note": "With shared crowding, 0 K. The precursor's own deposition leaves 0 K of rev-vdW-DF2's window if its carbon can also become graphite with no barrier. At 375 °C rev-vdW-DF2 favours solid C after Rh(CH2CHCH2)(CO)2, by 1.14 eV an atom. The model keeps such atoms on top, for another dose to remove, so a real film may be less pure, or that solid. In the model all sites are alike, and each fragment and top has the best place that was found, so on this face every site can act as the step's edge, and the terraces have no paths of their own. As the precursor lands, a ligand already lets go of much of its hold on the metal, so its binding includes that, and its first barriers aren't those of the whole molecule. Whether a search finds such a form is partly chance, and can make similar precursors' binding differ by over 2 eV. The precursor's carbon has no sink in the model's main runs, so any that stays shuts the face, and limits the growth by assumption. A lack of deposition by the precursor alone, or a window's upper end, is therefore no sign that it's stable. In the other limit, if its carbon can also become graphite with no barrier, which may be too easy, the precursor alone first goes on depositing at 200 °C in rev-vdW-DF2. Only bare C atoms and chains become graphite, so any other fragments can jam the face, and delay that by over 100 K. Growth counts as self-limited at 600 to 650 °C in RPBE, though it's unlimited at a lower temperature. Only thresholds tell the two apart, so it may still rise in step with the dose.", "rev-vdW-DF2": 75.0, "r²SCAN+rVV10": 75.0, "RPBE": 0.0}]}]}